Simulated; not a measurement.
{"series": "Wet etching by OH⁻, with 3 further water molecules: Si–H, with H or OH on the centre", "what_changes": "the number of OH groups on the centre", "about": "These values are gathered from the members' own records, and the series may have further members that aren't given here. A pair of members is compared in the methods that have both. The methods disagree on it if two put it in opposite orders, each by more than any stated margin, and it's otherwise too close to tell if one is within that margin. Signs are counted likewise. A percentage is null where the mean size is within the margin. Agreement between methods doesn't show that they're right.", "quantities": [{"quantity": "the free-energy barrier at 25 °C, in kJ/mol, as the largest rise from the separate reactants, their complex or an intermediate", "methods_and_checks": ["Each cluster is a free molecule, whose name gives the bond that breaks after a dash, or as atoms 1 and 2 of its SMILES, and one step's rate isn't a film's etch rate. The functionals' values are def2-TZVPD single points by PySCF 2.15.1, in SMD water unless another continuum is named, on B3LYP-D4's structures, which a learned potential proposed, and with B3LYP-D4's vibrations. Any CCSD(T) is Psi4 1.11's DLPNO, with MP2's correction to the basis limit and ωB97M-V's solvation. The separate reactants are the cluster alone, and the etchant with its waters, each at 1 mol/L but for water, which is pure. Every method's barrier is along the path whose top is the lowest found by ωB97M-V, though it may start from a minimum beside that path, and every method's highest free energy is on that same path, which needn't be the lowest by the other methods. These calculations missed their check against measurements. ωB97M-V's barriers are 13 kJ/mol (17%) off on average for molecules in water, and order 49 of 53 clearly different pairs rightly, but its differences are about as far off as the measured ones are large. Against films' etch rates it's 27 kJ/mol (30%) off for Si, Ge and their compounds, and 44 (54%) too low for metals' oxides. It orders only 24 of 35 clear pairs of films rightly, and wrongly makes nitride faster than silica in dilute HF, and Ge slower than Si in H₂O₂.", "Water's own path also runs in such a bath, so a barrier above water's doesn't mean that this etchant slows the step."], "members": [{"member": "SiH₃–H", "note": "Associative.", "ωB97M-V": 65.7, "PBE0-D3(BJ)": 63.9, "r²SCAN-D4": 60.7, "LC-ωPBE-D3(BJ)": 72.5, "CCSD(T)": 73.6, "ωB97M-V in C-PCM": 63.8}, {"member": "SiH₂(OH)–H", "note": "Associative.", "ωB97M-V": 56.2, "PBE0-D3(BJ)": 55.9, "r²SCAN-D4": 55.3, "LC-ωPBE-D3(BJ)": 57.8, "CCSD(T)": 65.4, "ωB97M-V in C-PCM": 56.7}, {"member": "SiH(OH)₂–H", "note": "Associative.", "ωB97M-V": 45.8, "PBE0-D3(BJ)": 50.7, "r²SCAN-D4": 46.7, "LC-ωPBE-D3(BJ)": 48.4, "CCSD(T)": 49.9, "ωB97M-V in C-PCM": 44.2}, {"member": "Si(OH)₃–H", "note": "Associative.", "ωB97M-V": 49.8, "PBE0-D3(BJ)": 51.2, "r²SCAN-D4": 51.0, "LC-ωPBE-D3(BJ)": 52.0, "CCSD(T)": 56.6, "ωB97M-V in C-PCM": 46.4}], "agreement": {"margin": 4.0, "all methods": {"on_each_member's_sign": {"agree": 4, "disagree": 0}, "on_each_pair's_order": {"agree": 5, "disagree": 0, "too_close_to_tell": 1}}, "PBE0-D3(BJ) against ωB97M-V": {"on_each_member's_sign": {"agree": 4, "disagree": 0}, "on_each_pair's_order": {"agree": 5, "disagree": 0, "too_close_to_tell": 1}, "mean_difference": 1.05, "mean_absolute_difference_as_percent_of_the_mean_size": 3.9, "mean_absolute_difference_in_changes_between_members_as_percent_of_their_mean_size": 33.0}, "r²SCAN-D4 against ωB97M-V": {"on_each_member's_sign": {"agree": 4, "disagree": 0}, "on_each_pair's_order": {"agree": 5, "disagree": 0, "too_close_to_tell": 1}, "mean_difference": -0.95, "mean_absolute_difference_as_percent_of_the_mean_size": 3.7, "mean_absolute_difference_in_changes_between_members_as_percent_of_their_mean_size": 30.9}, "LC-ωPBE-D3(BJ) against ωB97M-V": {"on_each_member's_sign": {"agree": 4, "disagree": 0}, "on_each_pair's_order": {"agree": 5, "disagree": 0, "too_close_to_tell": 1}, "mean_difference": 3.3, "mean_absolute_difference_as_percent_of_the_mean_size": 6.1, "mean_absolute_difference_in_changes_between_members_as_percent_of_their_mean_size": 24.2}, "CCSD(T) against ωB97M-V": {"on_each_member's_sign": {"agree": 4, "disagree": 0}, "on_each_pair's_order": {"agree": 5, "disagree": 0, "too_close_to_tell": 1}, "mean_difference": 7.0, "mean_absolute_difference_as_percent_of_the_mean_size": 12.9, "mean_absolute_difference_in_changes_between_members_as_percent_of_their_mean_size": 24.8}, "ωB97M-V in C-PCM against ωB97M-V": {"on_each_member's_sign": {"agree": 4, "disagree": 0}, "on_each_pair's_order": {"agree": 5, "disagree": 0, "too_close_to_tell": 1}, "mean_difference": -1.6, "mean_absolute_difference_as_percent_of_the_mean_size": 3.4, "mean_absolute_difference_in_changes_between_members_as_percent_of_their_mean_size": 18.2}}}, {"quantity": "the path's highest free energy above the separate reactants at 25 °C, in kJ/mol", "methods_and_checks": ["Each cluster is a free molecule, whose name gives the bond that breaks after a dash, or as atoms 1 and 2 of its SMILES, and one step's rate isn't a film's etch rate. The functionals' values are def2-TZVPD single points by PySCF 2.15.1, in SMD water unless another continuum is named, on B3LYP-D4's structures, which a learned potential proposed, and with B3LYP-D4's vibrations. Any CCSD(T) is Psi4 1.11's DLPNO, with MP2's correction to the basis limit and ωB97M-V's solvation. The separate reactants are the cluster alone, and the etchant with its waters, each at 1 mol/L but for water, which is pure. Every method's barrier is along the path whose top is the lowest found by ωB97M-V, though it may start from a minimum beside that path, and every method's highest free energy is on that same path, which needn't be the lowest by the other methods. These calculations missed their check against measurements. ωB97M-V's barriers are 13 kJ/mol (17%) off on average for molecules in water, and order 49 of 53 clearly different pairs rightly, but its differences are about as far off as the measured ones are large. Against films' etch rates it's 27 kJ/mol (30%) off for Si, Ge and their compounds, and 44 (54%) too low for metals' oxides. It orders only 24 of 35 clear pairs of films rightly, and wrongly makes nitride faster than silica in dilute HF, and Ge slower than Si in H₂O₂.", "Water's own path also runs in such a bath, so a barrier above water's doesn't mean that this etchant slows the step."], "members": [{"member": "SiH₃–H", "ωB97M-V": 65.7, "PBE0-D3(BJ)": 63.9, "r²SCAN-D4": 60.7, "LC-ωPBE-D3(BJ)": 72.5, "CCSD(T)": 73.6, "ωB97M-V in C-PCM": 63.8}, {"member": "SiH₂(OH)–H", "ωB97M-V": 44.2, "PBE0-D3(BJ)": 43.4, "r²SCAN-D4": 37.6, "LC-ωPBE-D3(BJ)": 51.6, "CCSD(T)": 52.4, "ωB97M-V in C-PCM": 40.5}, {"member": "SiH(OH)₂–H", "ωB97M-V": 39.2, "PBE0-D3(BJ)": 41.4, "r²SCAN-D4": 32.7, "LC-ωPBE-D3(BJ)": 47.2, "CCSD(T)": 43.9, "ωB97M-V in C-PCM": 33.1}, {"member": "Si(OH)₃–H", "ωB97M-V": 41.3, "PBE0-D3(BJ)": 42.2, "r²SCAN-D4": 36.3, "LC-ωPBE-D3(BJ)": 50.9, "CCSD(T)": 49.2, "ωB97M-V in C-PCM": 34.4}], "agreement": {"margin": 4.0, "all methods": {"on_each_member's_sign": {"agree": 4, "disagree": 0}, "on_each_pair's_order": {"agree": 3, "disagree": 0, "too_close_to_tell": 3}}, "PBE0-D3(BJ) against ωB97M-V": {"on_each_member's_sign": {"agree": 4, "disagree": 0}, "on_each_pair's_order": {"agree": 3, "disagree": 0, "too_close_to_tell": 3}, "mean_difference": 0.125, "mean_absolute_difference_as_percent_of_the_mean_size": 3.0, "mean_absolute_difference_in_changes_between_members_as_percent_of_their_mean_size": 16.6}, "r²SCAN-D4 against ωB97M-V": {"on_each_member's_sign": {"agree": 4, "disagree": 0}, "on_each_pair's_order": {"agree": 4, "disagree": 0, "too_close_to_tell": 2}, "mean_difference": -5.78, "mean_absolute_difference_as_percent_of_the_mean_size": 12.1, "mean_absolute_difference_in_changes_between_members_as_percent_of_their_mean_size": 7.6}, "LC-ωPBE-D3(BJ) against ωB97M-V": {"on_each_member's_sign": {"agree": 4, "disagree": 0}, "on_each_pair's_order": {"agree": 4, "disagree": 0, "too_close_to_tell": 2}, "mean_difference": 7.95, "mean_absolute_difference_as_percent_of_the_mean_size": 16.7, "mean_absolute_difference_in_changes_between_members_as_percent_of_their_mean_size": 10.9}, "CCSD(T) against ωB97M-V": {"on_each_member's_sign": {"agree": 4, "disagree": 0}, "on_each_pair's_order": {"agree": 4, "disagree": 0, "too_close_to_tell": 2}, "mean_difference": 7.17, "mean_absolute_difference_as_percent_of_the_mean_size": 15.1, "mean_absolute_difference_in_changes_between_members_as_percent_of_their_mean_size": 12.7}, "ωB97M-V in C-PCM against ωB97M-V": {"on_each_member's_sign": {"agree": 4, "disagree": 0}, "on_each_pair's_order": {"agree": 4, "disagree": 0, "too_close_to_tell": 2}, "mean_difference": -4.65, "mean_absolute_difference_as_percent_of_the_mean_size": 9.8, "mean_absolute_difference_in_changes_between_members_as_percent_of_their_mean_size": 21.1}}}]}